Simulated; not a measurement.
{"material": "R32 Ni₃Se₂(10-11) on F-43m InAs(110)", "family": "metals on semiconductors and insulators", "design": {"substrate": "InAs", "film": "Ni3Se2", "fit": 1}, "method": "One abrupt interface between two stoichiometric slabs in vacuum, at 0 K, with the film strained to the substrate. Indices are on the axes of each space group's standard setting. Each crystal was relaxed beforehand in r²SCAN+rVV10 in VASP. The learned potential PET-MAD ranked its faces and endings, and with D3 chose the arrangement, and but for magnetic metals and some other magnets set the film's thinning and inner displacements and each slab's far face, which DFT holds as they are. r²SCAN+rVV10 in our DFT code (PAW, 480 eV, dipole correction) relaxed up to 6 Å on each side of the interface, and the same atoms of each slab alone, for up to three pairs of endings. The values are those of the pair with the highest work of separation less the cost of its two cuts, which is the potential's less what the bare slabs gain in DFT. Band edges are those of the unstrained bulk crystals in HSE06, plus any spin–orbit shift from r²SCAN in VASP, lined up by the atoms' potentials in each slab's middle, and followed to the interface along any field there.", "check_against_measurements": {"summary": "The barriers were compared with published measurements on 249 pairs, whatever face was measured and with a pair's two barriers related by its measured gap, and were 0.45 eV off for electrons and 0.53 for holes (root mean square), with the largest misses on wide gaps. Their differences between two substrates under one metal beat predicting none, though for electrons only narrowly without the gaps of over 5 eV, but those between two metals on one substrate didn't: they were 0.44 eV off against 0.38, though 70% of those measured at 0.2 eV or more had the right sign. The works were compared with those of 62 pairs, mostly from liquid drops on ceramics or glass and then raised by 28% (the median by which the solid metals' calculated surface energies exceed their liquids' measured surface tensions), and were 0.76 J/m² too high on average, most of all on nitrides, SiC and diamond, and their differences were worse than predicting none (1.04 against 0.54 J/m²). The dipole is unchecked. Where two metals' barriers were calculated to differ by 0.65 eV or more, the measured difference was typically a third of that, so a ranking of metals is the calculation's, and may not hold in real contacts. The 25 electron barriers that were calculated at 0.6 eV or less, with 1.5 eV or more for holes, were 0.5 eV too low on average. About a fifth of the library was added after this comparison: most of its magnets, ordered alloys and semimetals, every crystal of over 24 atoms, and those with Pr, Nd or a noble gas. Eleven electron barriers with those metals, seven of them Cr's, were then 0.77 eV off, or 0.43 without Cr on BN, which was 2.2 eV too low. Three more were stopped unfinished.", "properties": {"electron barrier": {"bar": "missed, with an error in a change of substrate of 0.63 eV, against a bar of 0.40 and 1.31 for predicting no change", "least_change_taken_as_resolved": "0.65 eV"}, "hole barrier": {"bar": "missed, with an error in a change of substrate of 0.80 eV, against a bar of 0.40 and 1.71 for predicting no change", "least_change_taken_as_resolved": "0.8 eV"}}, "failed": {"a barrier's change between two metals on one substrate": "an error of 0.44 eV, against a bar of 0.40 and 0.38 for predicting no change", "work of separation": "an error in a change of 1.04 J/m², against a bar of 0.45 and 0.54 for predicting no change"}}, "known_limit": "Against measurements of liquid metals on crystals with a gap, this method's works of separation did worse than predicting no change. They are those of ideal, clean faces, and can be many times the measured ones, above all on diamond, SiC and nitrides. Our DFT code often warns that a k-mesh, which is shifted off Γ, lacks the crystal's symmetry. For 107 bulk crystals with that warning, the HSE06 gaps were within 0.1 eV of VASP's. Its effect on the slabs is untested.", "warnings": ["Nothing tests how far the two crystals would react in time, or whether this interface could be grown. Other faces, endings or oxygen contents can give very different values."], "caution": "Some of these results are doubtful; see the notes after them.", "substrate": {"formula": "InAs", "space_group": "F-43m", "lattice_lengths_A": [6.088, 6.088, 6.088], "face": "(110)", "cells_in_the_ending": 1, "outer_planes_before_relaxing": "InAs, InAs at 2.2 Å", "on_the_relaxed_bare_face": "each element's outermost atom lies at a depth of 0.0 Å for As and 0.7 Å for In", "hse06_gap_eV": 0.29, "r2scan_rvv10_gap_without_spin_orbit_coupling_eV": 0.12, "spin_orbit_coupling_included": true, "bare_ionisation_energy_eV": 5.13, "bare_electron_affinity_eV": 4.84}, "film": {"formula": "Ni3Se2", "space_group": "R32", "lattice_lengths_A": [5.96, 5.96, 7.173], "face": "(10-11)", "cells_in_the_ending": 1, "outer_planes_before_relaxing": "NiSe, Ni at 1.1 Å, NiSe at 2.1 Å", "on_the_relaxed_bare_face": "each element's outermost atom lies at a depth of 0.0 Å for Se and 0.3 Å for Ni", "note": "The lattice lengths are the unstrained crystal's, and the bare levels the strained film's.", "bare_work_function_eV": 4.63}, "fit": "3 cells of Ni₃Se₂(10-11) on 2 of InAs(110), with [1-10-1] along [1-10], in 52.4 Å² and 89 atoms; the film is strained by +2.8% and −3.2% in the plane and +0.5% along its normal", "values": {"electron_barrier_eV": -0.34, "hole_barrier_eV": 0.63, "work_of_separation_J_per_m2": 0.84, "shortest_distance_across_A": 2.33, "interface_dipole_eV": 0.13}, "standard_errors": {"electron_barrier_eV": 0.34, "hole_barrier_eV": 0.34, "interface_dipole_eV": 0.34}, "definitions": {"electron_barrier_eV": "The substrate's conduction edge less the Fermi level.", "hole_barrier_eV": "The Fermi level less the substrate's valence edge.", "work_of_separation_J_per_m2": "The energy to part the interface into two relaxed slabs, with the film still strained.", "shortest_distance_across_A": "The shortest distance between an atom of the substrate and one of the film.", "interface_dipole_eV": "How far joining raises the film's levels against the substrate's, from where a common vacuum level puts them.", "standard_errors": "Rough allowances for tied endings, a field in a slab, charge in r²SCAN's bands or a semimetal's gap on the k-mesh. They aren't statistical, and leave out the method's own error."}, "search": ["the learned potential PET-MAD, with D3's dispersion, relaxed 32 placings, and has a work of separation of 0.93 J/m² for this one", "InAs ends, before relaxing and in one cell of its face, in InAs, InAs at 2.2 Å", "Ni₃Se₂ ends, before relaxing and in one cell of its face, in NiSe, Ni at 1.1 Å, NiSe at 2.1 Å", "Ni₃Se₂ is chiral, and the search may have laid it in either hand"], "other_endings": [], "bonding": "shortest distance across 2.33 Å (Ni–As, the film's atom first); contacts within 1.17 times their covalent radii and 0.7 Å of both atoms' shortest: Ni–As 3.8 per nm² at 2.33–2.40 Å, Se–In 3.8 per nm² at 2.74–2.88 Å", "structure": {"cell_A": [[4.305, 0.0, 0.0], [0.0, 12.175, 0.0], [0.0, 0.0, 48.0]], "symbols": "In As In As In As In As In As In As In As In As In As In As In As In As In As In As In As In As In As In As In As In As In As In As Se Ni Ni Ni Se Se Ni Ni Ni Se Se Ni Ni Ni Se Se Ni Ni Ni Se Se Ni Ni Ni Se Se Ni Ni Ni Se Se Ni Ni Ni Se Se Ni Ni Ni Se Se Ni Ni Ni Se", "substrate_atoms": 44, "positions_from_the_learned_potential_A": [[0.0, 0.43, 7.37], [2.16, 1.72, 6.64], [2.16, 3.03, 8.95], [0.01, 4.55, 9.07], [0.0, 0.02, 11.23], [2.16, 1.55, 11.17], [2.15, 3.04, 13.34], [0.0, 4.57, 13.34], [4.3, 6.09, 15.5], [2.15, 1.52, 15.5], [2.15, 3.04, 17.65], [4.3, 4.57, 17.65], [0.0, 0.0, 19.8], [2.15, 1.52, 19.8], [2.15, 3.04, 21.95], [0.0, 4.57, 21.95], [4.3, 0.14, 23.99], [2.15, 1.65, 24.19], [2.14, 3.04, 26.48], [4.3, 4.6, 26.42], [0.03, 11.96, 28.08], [2.18, 1.2, 28.45], [0.0, 6.52, 7.37], [2.16, 7.81, 6.64], [2.16, 9.12, 8.95], [0.01, 10.64, 9.07], [0.0, 6.11, 11.23], [2.16, 7.64, 11.17], [2.15, 9.13, 13.34], [0.0, 10.65, 13.34], [4.3, 12.18, 15.5], [2.15, 7.61, 15.5], [2.15, 9.13, 17.65], [4.3, 10.65, 17.65], [0.0, 6.09, 19.8], [2.15, 7.61, 19.8], [2.15, 9.13, 21.95], [0.0, 10.65, 21.95], [0.0, 6.0, 24.13], [2.15, 7.51, 24.06], [2.14, 9.14, 26.09], [4.29, 10.57, 25.93], [0.01, 6.68, 28.03], [2.15, 8.13, 28.49], [2.04, 8.6, 41.36], [1.05, 6.58, 41.04], [4.16, 8.55, 40.22], [2.02, 5.37, 39.12], [4.12, 6.5, 39.07], [2.08, 8.39, 37.05], [0.95, 6.39, 37.04], [4.19, 8.42, 36.0], [2.02, 5.4, 34.99], [4.14, 6.42, 34.91], [2.13, 8.38, 32.78], [0.97, 6.39, 32.93], [4.23, 8.36, 31.68], [2.06, 9.33, 30.57], [4.21, 6.22, 30.75], [2.04, 4.54, 41.36], [1.05, 2.52, 41.04], [4.16, 4.49, 40.22], [2.02, 1.31, 39.12], [4.12, 2.44, 39.07], [2.08, 4.33, 37.05], [0.95, 2.33, 37.04], [4.19, 4.36, 36.0], [2.03, 1.28, 34.94], [4.16, 2.32, 34.91], [2.1, 4.25, 33.0], [0.97, 2.24, 32.87], [4.23, 4.3, 31.97], [2.09, 5.34, 31.01], [4.26, 2.39, 30.74], [2.04, 0.48, 41.36], [1.05, 10.64, 41.04], [4.16, 0.44, 40.22], [2.02, 9.43, 39.12], [4.12, 10.56, 39.07], [2.08, 0.28, 37.05], [0.95, 10.44, 37.04], [4.19, 0.3, 36.0], [2.03, 9.43, 34.91], [4.19, 10.45, 34.84], [2.13, 0.23, 32.79], [0.98, 10.39, 32.71], [4.24, 0.27, 31.69], [2.1, 1.47, 30.74], [4.22, 10.41, 30.51]], "relaxed_positions_A": [[0.0, 0.43, 7.37], [2.16, 1.72, 6.64], [2.16, 3.03, 8.95], [0.01, 4.55, 9.07], [0.0, 0.02, 11.23], [2.16, 1.55, 11.17], [2.15, 3.04, 13.34], [0.0, 4.57, 13.34], [4.3, 6.09, 15.5], [2.15, 1.52, 15.5], [2.15, 3.04, 17.65], [4.3, 4.57, 17.65], [0.0, 0.0, 19.8], [2.15, 1.52, 19.8], [2.15, 3.04, 21.95], [0.0, 4.57, 21.95], [4.3, 0.14, 24.01], [2.15, 1.65, 24.19], [2.15, 3.02, 26.51], [4.3, 4.59, 26.42], [0.02, 11.95, 28.09], [2.17, 1.2, 28.46], [0.0, 6.52, 7.37], [2.16, 7.81, 6.64], [2.16, 9.12, 8.95], [0.01, 10.64, 9.07], [0.0, 6.11, 11.23], [2.16, 7.64, 11.17], [2.15, 9.13, 13.34], [0.0, 10.65, 13.34], [4.3, 12.18, 15.5], [2.15, 7.61, 15.5], [2.15, 9.13, 17.65], [4.3, 10.65, 17.65], [0.0, 6.09, 19.8], [2.15, 7.61, 19.8], [2.15, 9.13, 21.95], [0.0, 10.65, 21.95], [-0.0, 5.99, 24.14], [2.15, 7.5, 24.05], [2.15, 9.13, 26.1], [4.31, 10.57, 25.93], [0.02, 6.67, 28.05], [2.16, 8.12, 28.5], [2.02, 8.63, 41.37], [1.03, 6.61, 41.05], [4.14, 8.58, 40.23], [2.0, 5.4, 39.13], [4.1, 6.53, 39.09], [2.07, 8.42, 37.07], [0.93, 6.41, 37.05], [4.18, 8.45, 36.01], [2.0, 5.41, 35.01], [4.14, 6.44, 34.92], [2.14, 8.4, 32.8], [0.98, 6.41, 32.93], [4.24, 8.37, 31.68], [2.07, 9.32, 30.58], [4.21, 6.23, 30.75], [2.02, 4.57, 41.37], [1.03, 2.55, 41.05], [4.14, 4.52, 40.23], [2.0, 1.34, 39.13], [4.1, 2.47, 39.09], [2.07, 4.36, 37.07], [0.93, 2.36, 37.05], [4.18, 4.39, 36.01], [2.01, 1.29, 34.95], [4.14, 2.35, 34.92], [2.09, 4.26, 33.03], [0.96, 2.26, 32.89], [4.21, 4.32, 32.0], [2.07, 5.3, 31.01], [4.27, 2.4, 30.76], [2.02, 0.51, 41.37], [1.03, 10.67, 41.05], [4.14, 0.46, 40.23], [2.0, 9.46, 39.13], [4.1, 10.59, 39.09], [2.07, 0.3, 37.07], [0.93, 10.47, 37.05], [4.18, 0.33, 36.01], [2.02, 9.45, 34.93], [4.19, 10.47, 34.85], [2.14, 0.25, 32.81], [0.99, 10.41, 32.72], [4.25, 0.28, 31.71], [2.11, 1.45, 30.78], [4.23, 10.43, 30.53]], "largest_force_eV_per_A": 0.028}, "notes_on_the_results": {"warnings": ["r²SCAN all but closes InAs's gap, so its edges are less sure.", "The Fermi level has reached r²SCAN's own conduction band, whose carriers hold it back, so the barriers are less sure. The edges are read just behind the relaxed atoms.", "A negative barrier's size isn't reliable, since the edges were corrected after the charge had settled, and the k-mesh misses the band's extremum. It means that there is little or no barrier, and that the other is about the gap."]}, "run_times": ["structure search with the learned potential PET-MAD and D3 (89 atoms): 134 s on 16 vCPUs (AMD EPYC).", "r²SCAN+rVV10 potentials and edges of a bulk crystal in our DFT code (2 atoms): 4 s on 16 vCPUs (AMD EPYC).", "HSE06 band edges of a bulk crystal in our DFT code (2 atoms): 6 s on 16 vCPUs (AMD EPYC).", "r²SCAN+rVV10 relaxation of a slab in our DFT code, 3 runs (44 to 89 atoms): 53 to 188 s each on 16 vCPUs (AMD EPYC, Intel Xeon).", "r²SCAN+rVV10 single point of a slab in our DFT code, 3 runs (44 to 89 atoms): 59 to 312 s each on 16 vCPUs (AMD EPYC)."]}